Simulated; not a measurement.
{"material": "Pm-3m Sr₃BiN(110) on P-3m1 Er₂O₂Se(01-11)", "family": "junctions of semiconductors and insulators", "design": {"substrate": "Er2O2Se", "film": "Sr3BiN", "fit": 1}, "method": "One abrupt interface between two stoichiometric slabs in vacuum, at 0 K, with the film strained to the substrate. Indices are on the axes of each space group's standard setting. Each crystal was relaxed beforehand in r²SCAN+rVV10 in VASP. The learned potential PET-MAD ranked its faces and endings, and with D3 chose the arrangement, and but for magnetic metals and some other magnets set the film's thinning and inner displacements and each slab's far face, which DFT holds as they are. r²SCAN+rVV10 in our DFT code (PAW, 480 eV, dipole correction) relaxed up to 6 Å on each side of the interface, and the same atoms of each slab alone, for up to three pairs of endings. The values are those of the pair with the highest work of separation less the cost of its two cuts, which is the potential's less what the bare slabs gain in DFT. Band edges are those of the unstrained bulk crystals in HSE06, plus any spin–orbit shift, lined up by the atoms' potentials in each slab's middle, and followed to the interface along any field there. The spin–orbit shifts of Sr₃BiN are HSE06's own, on that build. They're how far the whole zone's edges move, against the mean potential, when the coupling is turned on. The spin–orbit shifts of Er₂O₂Se are from r²SCAN in VASP.", "check_against_measurements": {"summary": "The valence offsets were compared with published measurements on 103 pairs, whatever face was measured, and the conduction offsets on 40, many of them derived from measured gaps. They were 0.91 and 0.93 eV off (root mean square). Half of the valence offsets were within 0.38 eV, but 19 missed by over 1 eV, and the worst by 3.9 eV. Sorted afterwards, those with a face that is said to be made neutral by a partly filled plane, or with a warning of a field, did no better than predicting no change, and those with a gap of over 6 eV were about 1.2 eV off. The work and the dipole are unchecked. About a fifth of the library was added after this comparison: most of its magnets, ordered alloys and semimetals, every crystal of over 24 atoms, and those with Pr, Nd or a noble gas.", "properties": {"valence offset": {"bar": "missed, with a mean error in a change of 0.92 eV, against a bar of 0.35 and 1.76 for predicting no change", "least_change_taken_as_resolved": "0.95 eV"}, "conduction offset": {"bar": "missed, with a mean error in a change of 0.70 eV, against a bar of 0.35 and 1.42 for predicting no change", "least_change_taken_as_resolved": "0.95 eV"}}}, "known_limit": "Where our DFT code holds a lanthanide's 4f shell in the core, it uses pslibrary's PAW files with an added f projector. That projector was set by agreement with VASP, so a repeat in VASP isn't wholly independent.", "warnings": ["The 4f electrons of Er are held in the core, as for a trivalent atom, by pslibrary's PAW files with an added f projector that was set by agreement with VASP.", "Nothing tests how far the two crystals would react in time, or whether this interface could be grown. Other faces, endings or oxygen contents can give very different values."], "caution": "Some of these results are doubtful; see the notes after them.", "substrate": {"formula": "Er2O2Se", "space_group": "P-3m1", "lattice_lengths_A": null, "face": "(01-11)", "cells_in_the_ending": 1, "outer_planes_before_relaxing": "O, Er₂Se at 0.9 Å, O at 1.7 Å, O at 2.9 Å", "on_the_relaxed_bare_face": "each element's outermost atom lies at a depth of 0.0 Å for O, 0.4 Å for Se and 0.6 Å for Er", "hse06_gap_eV": 2.97, "r2scan_rvv10_gap_without_spin_orbit_coupling_eV": 2.5, "spin_orbit_coupling_included": true, "bare_ionisation_energy_eV": 5.29, "bare_electron_affinity_eV": 2.32}, "film": {"formula": "Sr3BiN", "space_group": "Pm-3m", "lattice_lengths_A": [5.209, 5.209, 5.209], "face": "(110)", "cells_in_the_ending": 1, "outer_planes_before_relaxing": "Sr, SrBiN at 1.8 Å (the cut goes through a plane of Sr₂, and leaves it partly filled, with Sr)", "on_the_relaxed_bare_face": "each element's outermost atom lies at a depth of 0.0 Å for Sr, 1.4 Å for N and 1.6 Å for Bi", "note": "The lattice lengths are the unstrained crystal's, and the bare levels the strained film's.", "hse06_gap_eV": 0.58, "r2scan_rvv10_gap_without_spin_orbit_coupling_eV": 0.55, "spin_orbit_coupling_included": true, "bare_ionisation_energy_eV": 1.81, "bare_electron_affinity_eV": 1.23}, "fit": null, "values": {"valence_offset_eV": 2.79, "conduction_offset_eV": 0.39, "work_of_separation_J_per_m2": 0.43, "shortest_distance_across_A": 2.57, "interface_dipole_eV": -0.69, "alignment": "staggered (type II), with the lower conduction edge in Er₂O₂Se and the higher valence edge in Sr₃BiN"}, "standard_errors": {"valence_offset_eV": 0.2, "conduction_offset_eV": 0.2, "interface_dipole_eV": 0.2}, "definitions": {"valence_offset_eV": "The film's valence edge less the substrate's.", "conduction_offset_eV": "The film's conduction edge less the substrate's.", "work_of_separation_J_per_m2": "The energy to part the interface into two relaxed slabs, with the film still strained.", "shortest_distance_across_A": "The shortest distance between an atom of the substrate and one of the film.", "interface_dipole_eV": "How far joining raises the film's levels against the substrate's, from where a common vacuum level puts them.", "standard_errors": "Rough allowances for tied endings, a field in a slab, charge in r²SCAN's bands or a semimetal's gap on the k-mesh. They aren't statistical, and leave out the method's own error."}, "search": ["the learned potential PET-MAD, with D3's dispersion, relaxed 32 placings, and has a work of separation of 0.61 J/m² for this one", "Er₂O₂Se ends, before relaxing and in one cell of its face, in O, Er₂Se at 0.9 Å, O at 1.7 Å, O at 2.9 Å", "Sr₃BiN ends, before relaxing and in one cell of its face, in Sr, SrBiN at 1.8 Å (the cut goes through a plane of Sr₂, and leaves it partly filled, with Sr)", "the potential has no spin, and was given Y in place of Er"], "other_endings": [], "bonding": "shortest distance across 2.57 Å (Sr–O, the film's atom first); contacts within 1.17 times their covalent radii and 0.7 Å of both atoms' shortest: Sr–O 0.9 per nm² at 2.57 Å, Sr–Se 2.7 per nm² at 3.22–3.51 Å, Sr–Er 1.8 per nm² at 3.59–3.89 Å", "structure": {"cell_A": [[-7.534, 0.0, 0.0], [0.0, -14.925, 0.0], [0.0, 0.0, 57.6]], "symbols": "O Er Se Er O O Er Se Er O O Er Se Er O O Er Se Er O O Er Se Er O O Er Se Er O O Er Se Er O O Er Se Er O O Er Se Er O O Er Se Er O O Er Se Er O O Er Se Er O O Er Se Er O O Er Se Er O O Er Se Er O O Er Se Er O O Er Se Er O O Er Se Er O O Er Se Er O O Er Se Er O O Er Se Er O O Er Se Er O O Er Se Er O O Er Se Er O O Er Se Er O O Er Se Er O O Er Se Er O O Er Se Er O Sr Sr Bi N Sr Sr Sr Bi N Sr Sr Sr Bi N Sr Sr Sr Bi N Sr Sr Sr Bi N Sr Sr Sr Bi N Sr Sr Sr Bi N Sr Sr Sr Bi N Sr Sr Sr Bi N Sr Sr Sr Bi N Sr Sr Sr Bi N Sr Sr Sr Bi N Sr Sr Sr Bi N Sr Sr Sr Bi N Sr Sr Sr Bi N Sr Sr Sr Bi N Sr Sr Sr Bi N Sr Sr Sr Bi N Sr", "substrate_atoms": 140, "positions_from_the_learned_potential_A": [[-3.77, -3.04, 7.26], [-1.88, -4.03, 7.87], [-3.77, -6.37, 7.74], [-3.77, -1.1, 8.24], [-1.88, -2.05, 8.99], [-1.88, -4.58, 10.07], [-3.77, -5.57, 10.82], [-3.77, -0.31, 11.02], [-1.88, -2.56, 11.15], [-3.77, -3.56, 11.86], [-3.77, -6.01, 13.12], [-1.88, -6.98, 13.86], [-1.88, -1.76, 13.98], [-3.77, -3.99, 14.1], [-1.88, -4.97, 14.84], [-1.88, -7.43, 16.06], [-1.88, -0.95, 16.79], [-3.77, -3.18, 16.91], [-1.88, -5.42, 17.04], [-3.77, -6.4, 17.77], [-1.88, -1.4, 18.99], [-3.77, -2.37, 19.73], [-1.88, -4.61, 19.85], [-3.77, -6.85, 19.97], [-3.77, -0.36, 20.71], [-3.77, -2.82, 21.98], [-1.89, -3.81, 22.68], [-3.77, -6.07, 22.86], [-3.76, -0.81, 22.9], [-1.92, -1.76, 23.8], [-1.92, -4.3, 24.89], [-3.79, -5.22, 25.57], [-5.65, -7.46, 26.13], [-1.87, -2.29, 25.97], [-3.82, -3.22, 26.64], [-1.88, -10.51, 7.26], [-0.0, -11.5, 7.87], [-1.88, -13.84, 7.74], [-1.89, -8.56, 8.24], [-0.0, -9.51, 8.99], [-7.53, -12.04, 10.07], [-1.88, -13.03, 10.82], [-1.88, -7.78, 11.02], [-7.53, -10.02, 11.15], [-1.88, -11.02, 11.86], [-1.88, -13.47, 13.12], [-7.53, -14.45, 13.86], [-7.53, -9.22, 13.98], [-1.88, -11.46, 14.1], [-7.53, -12.43, 14.84], [-0.0, -14.9, 16.06], [-7.53, -8.41, 16.79], [-1.88, -10.65, 16.91], [-0.0, -12.88, 17.04], [-1.88, -13.86, 17.77], [-0.0, -8.86, 18.99], [-1.88, -9.84, 19.73], [-7.53, -12.07, 19.85], [-1.88, -14.31, 19.97], [-1.88, -7.82, 20.71], [-1.87, -10.28, 21.99], [-0.0, -11.26, 22.69], [-1.88, -13.53, 22.88], [-1.87, -8.27, 22.95], [-0.01, -9.24, 23.84], [-7.52, -11.76, 24.91], [-1.85, -12.71, 25.65], [-3.74, -14.79, 26.62], [-7.48, -9.81, 26.03], [-1.88, -10.74, 26.7], [-0.0, -3.04, 7.26], [-5.65, -4.03, 7.87], [-7.53, -6.37, 7.74], [-0.0, -1.1, 8.24], [-5.65, -2.05, 8.99], [-5.65, -4.58, 10.07], [-0.0, -5.57, 10.82], [-7.53, -0.31, 11.02], [-5.65, -2.56, 11.15], [-7.53, -3.56, 11.86], [-0.0, -6.01, 13.12], [-5.65, -6.98, 13.86], [-5.65, -1.76, 13.98], [-0.0, -3.99, 14.1], [-5.65, -4.97, 14.84], [-5.65, -7.43, 16.06], [-5.65, -0.95, 16.79], [-7.53, -3.18, 16.91], [-5.65, -5.42, 17.04], [-7.53, -6.4, 17.77], [-5.65, -1.4, 18.99], [-7.53, -2.37, 19.73], [-5.65, -4.61, 19.85], [-0.0, -6.85, 19.97], [-7.53, -0.36, 20.71], [-0.01, -2.81, 22.01], [-5.66, -3.82, 22.64], [-0.02, -6.07, 22.88], [-0.02, -0.79, 22.96], [-5.63, -1.74, 23.74], [-5.67, -4.3, 24.85], [-0.03, -5.24, 25.61], [-1.94, -7.4, 26.38], [-5.72, -2.3, 25.86], [-0.01, -3.28, 26.54], [-5.65, -10.51, 7.26], [-3.77, -11.5, 7.87], [-5.65, -13.84, 7.74], [-5.65, -8.56, 8.24], [-3.77, -9.51, 8.99], [-3.77, -12.04, 10.07], [-5.65, -13.03, 10.82], [-5.65, -7.78, 11.02], [-3.77, -10.02, 11.15], [-5.65, -11.02, 11.86], [-5.65, -13.47, 13.12], [-3.77, -14.45, 13.86], [-3.77, -9.22, 13.98], [-5.65, -11.46, 14.1], [-3.77, -12.43, 14.84], [-3.77, -14.9, 16.06], [-3.77, -8.41, 16.79], [-5.65, -10.65, 16.91], [-3.77, -12.88, 17.04], [-5.65, -13.86, 17.77], [-3.77, -8.86, 18.99], [-5.65, -9.84, 19.73], [-3.77, -12.07, 19.85], [-5.65, -14.31, 19.97], [-5.65, -7.82, 20.71], [-5.66, -10.28, 22.0], [-3.76, -11.28, 22.65], [-5.64, -13.53, 22.84], [-5.66, -8.27, 22.97], [-3.76, -9.24, 23.75], [-3.71, -11.8, 24.85], [-5.64, -12.75, 25.53], [-7.53, -14.91, 26.16], [-3.74, -9.8, 25.88], [-5.55, -10.87, 26.64], [-0.57, -2.36, 50.34], [-5.56, -14.79, 49.16], [-2.07, -14.79, 48.74], [-6.18, -2.36, 49.0], [-3.9, -2.36, 47.15], [-0.11, -2.36, 46.95], [-2.11, -14.8, 45.2], [-5.88, -14.8, 45.2], [-2.11, -2.36, 45.2], [-0.23, -2.36, 43.35], [-3.99, -2.36, 43.35], [-5.88, -14.8, 41.49], [-2.11, -14.8, 41.49], [-5.88, -2.36, 41.49], [-3.99, -2.36, 39.64], [-0.23, -2.36, 39.64], [-2.11, -14.8, 37.79], [-5.88, -14.8, 37.79], [-2.11, -2.36, 37.79], [-0.23, -2.36, 35.93], [-3.99, -2.36, 35.93], [-5.92, -14.78, 34.09], [-2.05, -14.79, 34.18], [-5.87, -2.35, 34.18], [-3.82, -2.29, 32.34], [-0.13, -2.3, 32.07], [-1.69, -14.76, 29.78], [-5.83, -14.76, 30.68], [-2.29, -2.31, 30.31], [-4.29, -2.3, 29.01], [-0.57, -7.33, 50.34], [-5.56, -4.84, 49.16], [-2.07, -4.84, 48.74], [-6.18, -7.34, 49.0], [-3.9, -7.33, 47.15], [-0.11, -7.33, 46.95], [-2.11, -4.85, 45.2], [-5.88, -4.85, 45.2], [-2.11, -7.33, 45.2], [-0.23, -7.33, 43.35], [-3.99, -7.33, 43.35], [-5.88, -4.85, 41.49], [-2.11, -4.85, 41.49], [-5.88, -7.33, 41.49], [-3.99, -7.33, 39.64], [-0.23, -7.33, 39.64], [-2.11, -4.85, 37.79], [-5.88, -4.85, 37.79], [-2.11, -7.33, 37.79], [-0.23, -7.33, 35.93], [-3.99, -7.33, 35.93], [-5.91, -4.85, 34.02], [-2.04, -4.84, 34.11], [-5.87, -7.34, 34.2], [-3.84, -7.39, 32.36], [-0.18, -7.38, 32.05], [-1.77, -4.85, 30.16], [-5.77, -4.84, 30.6], [-2.3, -7.36, 30.43], [-4.29, -7.32, 29.01], [-0.57, -12.31, 50.34], [-5.56, -9.82, 49.16], [-2.07, -9.82, 48.74], [-6.18, -12.31, 49.0], [-3.9, -12.31, 47.15], [-0.11, -12.31, 46.95], [-2.11, -9.82, 45.2], [-5.88, -9.82, 45.2], [-2.11, -12.31, 45.2], [-0.23, -12.31, 43.35], [-3.99, -12.31, 43.35], [-5.88, -9.82, 41.49], [-2.11, -9.82, 41.49], [-5.88, -12.31, 41.49], [-3.99, -12.31, 39.64], [-0.23, -12.31, 39.64], [-2.11, -9.82, 37.79], [-5.88, -9.82, 37.79], [-2.11, -12.31, 37.79], [-0.23, -12.31, 35.93], [-3.99, -12.31, 35.93], [-5.92, -9.83, 34.05], [-2.05, -9.83, 34.16], [-5.88, -12.3, 34.19], [-3.84, -12.33, 32.3], [-0.18, -12.31, 32.07], [-1.77, -9.86, 29.86], [-5.85, -9.82, 30.55], [-2.36, -12.33, 30.27], [-4.39, -12.33, 28.94]], "relaxed_positions_A": [[-3.77, -3.04, 7.26], [-1.88, -4.03, 7.87], [-3.77, -6.37, 7.74], [-3.77, -1.1, 8.24], [-1.88, -2.05, 8.99], [-1.88, -4.58, 10.07], [-3.77, -5.57, 10.82], [-3.77, -0.31, 11.02], [-1.88, -2.56, 11.15], [-3.77, -3.56, 11.86], [-3.77, -6.01, 13.12], [-1.88, -6.98, 13.86], [-1.88, -1.76, 13.98], [-3.77, -3.99, 14.1], [-1.88, -4.97, 14.84], [-1.88, -7.43, 16.06], [-1.88, -0.95, 16.79], [-3.77, -3.18, 16.91], [-1.88, -5.42, 17.04], [-3.77, -6.4, 17.77], [-1.88, -1.4, 18.99], [-3.77, -2.37, 19.73], [-1.88, -4.61, 19.85], [-3.77, -6.85, 19.97], [-3.77, -0.36, 20.71], [-3.77, -2.81, 21.93], [-1.89, -3.79, 22.64], [-3.77, -6.05, 22.77], [-3.76, -0.81, 22.9], [-1.91, -1.77, 23.67], [-1.9, -4.29, 24.79], [-3.79, -5.18, 25.47], [-5.65, -7.47, 25.88], [-1.87, -2.29, 25.84], [-3.81, -3.18, 26.41], [-1.88, -10.51, 7.26], [-0.0, -11.5, 7.87], [-1.88, -13.84, 7.74], [-1.89, -8.56, 8.24], [-0.0, -9.51, 8.99], [-7.53, -12.04, 10.07], [-1.88, -13.03, 10.82], [-1.88, -7.78, 11.02], [-7.53, -10.02, 11.15], [-1.88, -11.02, 11.86], [-1.88, -13.47, 13.12], [-7.53, -14.45, 13.86], [-7.53, -9.22, 13.98], [-1.88, -11.46, 14.1], [-7.53, -12.43, 14.84], [0.0, -14.9, 16.06], [-7.53, -8.41, 16.79], [-1.88, -10.65, 16.91], [0.0, -12.88, 17.04], [-1.88, -13.86, 17.77], [0.0, -8.86, 18.99], [-1.88, -9.84, 19.73], [-7.53, -12.07, 19.85], [-1.88, -14.31, 19.97], [-1.88, -7.82, 20.71], [-1.87, -10.27, 21.93], [-0.01, -11.24, 22.64], [-1.89, -13.52, 22.79], [-1.88, -8.26, 22.95], [-0.01, -9.25, 23.71], [-7.55, -11.75, 24.78], [-1.87, -12.67, 25.53], [-3.77, -14.82, 26.23], [-7.49, -9.81, 25.9], [-1.9, -10.71, 26.49], [-0.0, -3.04, 7.26], [-5.65, -4.03, 7.87], [-7.53, -6.37, 7.74], [-0.0, -1.1, 8.24], [-5.65, -2.05, 8.99], [-5.65, -4.58, 10.07], [-0.0, -5.57, 10.82], [-7.53, -0.31, 11.02], [-5.65, -2.56, 11.15], [-7.53, -3.56, 11.86], [0.0, -6.01, 13.12], [-5.65, -6.98, 13.86], [-5.65, -1.76, 13.98], [0.0, -3.99, 14.1], [-5.65, -4.97, 14.84], [-5.65, -7.43, 16.06], [-5.65, -0.95, 16.79], [-7.53, -3.18, 16.91], [-5.65, -5.42, 17.04], [-7.53, -6.4, 17.77], [-5.65, -1.4, 18.99], [-7.53, -2.37, 19.73], [-5.65, -4.61, 19.85], [0.0, -6.85, 19.97], [-7.53, -0.36, 20.71], [-0.01, -2.81, 21.94], [-5.66, -3.79, 22.61], [-0.01, -6.05, 22.8], [-0.02, -0.8, 22.93], [-5.65, -1.75, 23.63], [-5.67, -4.29, 24.75], [-0.01, -5.22, 25.54], [-1.94, -7.42, 26.05], [-5.72, -2.29, 25.75], [-0.01, -3.24, 26.34], [-5.65, -10.51, 7.26], [-3.77, -11.5, 7.87], [-5.65, -13.84, 7.74], [-5.65, -8.56, 8.24], [-3.77, -9.51, 8.99], [-3.77, -12.04, 10.07], [-5.65, -13.03, 10.82], [-5.65, -7.78, 11.02], [-3.77, -10.02, 11.15], [-5.65, -11.02, 11.86], [-5.65, -13.47, 13.12], [-3.77, -14.45, 13.86], [-3.77, -9.22, 13.98], [-5.65, -11.46, 14.1], [-3.77, -12.43, 14.84], [-3.77, -14.9, 16.06], [-3.77, -8.41, 16.79], [-5.65, -10.65, 16.91], [-3.77, -12.88, 17.04], [-5.65, -13.86, 17.77], [-3.77, -8.86, 18.99], [-5.65, -9.84, 19.73], [-3.77, -12.07, 19.85], [-5.65, -14.31, 19.97], [-5.65, -7.82, 20.71], [-5.66, -10.28, 21.94], [-3.76, -11.25, 22.6], [-5.65, -13.52, 22.74], [-5.66, -8.27, 22.94], [-3.76, -9.25, 23.63], [-3.73, -11.78, 24.73], [-5.66, -12.73, 25.39], [-7.55, -14.89, 25.95], [-3.77, -9.81, 25.77], [-5.59, -10.84, 26.38], [-0.48, -2.38, 50.08], [-5.48, -14.82, 48.9], [-1.99, -14.82, 48.48], [-6.1, -2.39, 48.75], [-3.82, -2.38, 46.9], [-0.03, -2.38, 46.7], [-2.03, -14.82, 44.95], [-5.8, -14.82, 44.95], [-2.03, -2.38, 44.95], [-0.14, -2.38, 43.09], [-3.91, -2.38, 43.09], [-5.8, -14.82, 41.24], [-2.03, -14.82, 41.24], [-5.8, -2.38, 41.24], [-3.91, -2.38, 39.38], [-0.14, -2.38, 39.38], [-2.03, -14.82, 37.53], [-5.8, -14.82, 37.53], [-2.03, -2.38, 37.53], [-0.14, -2.38, 35.68], [-3.91, -2.38, 35.68], [-5.84, -14.81, 33.87], [-1.97, -14.81, 33.89], [-5.79, -2.38, 33.85], [-3.76, -2.28, 32.11], [-0.06, -2.33, 31.86], [-1.59, -14.79, 29.61], [-5.78, -14.8, 30.4], [-2.25, -2.33, 30.06], [-4.22, -2.31, 28.79], [-0.48, -7.36, 50.08], [-5.48, -4.87, 48.9], [-1.99, -4.87, 48.48], [-6.1, -7.36, 48.75], [-3.82, -7.36, 46.9], [-0.03, -7.36, 46.7], [-2.03, -4.87, 44.95], [-5.8, -4.87, 44.95], [-2.03, -7.36, 44.95], [-0.14, -7.36, 43.09], [-3.91, -7.36, 43.09], [-5.8, -4.87, 41.24], [-2.03, -4.87, 41.24], [-5.8, -7.36, 41.24], [-3.91, -7.36, 39.38], [-0.14, -7.36, 39.38], [-2.03, -4.87, 37.53], [-5.8, -4.87, 37.53], [-2.03, -7.36, 37.53], [-0.14, -7.36, 35.68], [-3.91, -7.36, 35.68], [-5.82, -4.88, 33.76], [-1.97, -4.86, 33.81], [-5.8, -7.36, 33.88], [-3.78, -7.42, 32.12], [-0.11, -7.42, 31.8], [-1.78, -4.88, 30.0], [-5.76, -4.86, 30.18], [-2.25, -7.39, 30.19], [-4.19, -7.34, 28.74], [-0.48, -12.33, 50.08], [-5.48, -9.84, 48.9], [-1.99, -9.84, 48.48], [-6.1, -12.34, 48.75], [-3.82, -12.33, 46.9], [-0.03, -12.33, 46.7], [-2.03, -9.85, 44.95], [-5.8, -9.85, 44.95], [-2.03, -12.33, 44.95], [-0.14, -12.33, 43.09], [-3.91, -12.33, 43.09], [-5.8, -9.85, 41.24], [-2.03, -9.85, 41.24], [-5.8, -12.33, 41.24], [-3.91, -12.33, 39.38], [-0.14, -12.33, 39.38], [-2.03, -9.85, 37.53], [-5.8, -9.85, 37.53], [-2.03, -12.33, 37.53], [-0.14, -12.33, 35.68], [-3.91, -12.33, 35.68], [-5.83, -9.85, 33.81], [-1.97, -9.87, 33.85], [-5.81, -12.33, 33.86], [-3.78, -12.39, 32.07], [-0.07, -12.34, 31.89], [-1.77, -9.9, 29.71], [-5.78, -9.85, 30.18], [-2.33, -12.39, 30.01], [-4.33, -12.42, 28.71]], "largest_force_eV_per_A": 0.027}, "notes_on_the_results": {"warnings": ["Alone, the slab of Sr₃BiN carries a field, by which its bare levels were moved 0.19 eV.", "Alone, the slab of Sr₃BiN has states deep in its gap, as a face that isn't fully reconstructed does. Its bare levels, the dipole and the work may therefore be far from a real surface's, and so may the line-up where the crystals hardly bond.", "In r²SCAN's narrower gaps the two crystals' bands overlap, so charge that passes between them may make the offsets too small.", "The comparison with measurements had no search of the whole zone, and took every spin–orbit shift from r²SCAN, so it doesn't test how the edges of Sr₃BiN are found here."], "why_null": "Values of lattice_lengths_A and fit that aren't known to be sound are left out."}, "run_times": ["structure search with the learned potential PET-MAD and D3 (230 atoms): 336 s on 16 vCPUs (AMD EPYC).", "r²SCAN+rVV10 potentials and edges of a bulk crystal in our DFT code, 2 runs (5 atoms): 4 to 5 s each on 16 vCPUs (AMD EPYC).", "HSE06 band edges of a bulk crystal in our DFT code (5 atoms): 28 s on 16 vCPUs (AMD EPYC).", "HSE06 band edges of a bulk crystal in our DFT code (5 atoms): 6 s on 16 vCPUs (AMD EPYC).", "r²SCAN+rVV10 relaxation of a slab in our DFT code, 3 runs (140 to 230 atoms): 247 to 3,846 s each on 16 vCPUs (AMD EPYC, Intel Xeon).", "r²SCAN+rVV10 single point of a slab in our DFT code (230 atoms): 334 s on 60 vCPUs (Intel Xeon).", "r²SCAN+rVV10 single point of a slab in our DFT code (140 atoms): 191 s on 16 vCPUs (Intel Xeon).", "r²SCAN+rVV10 relaxation of a slab in our DFT code (90 atoms): 274 s on 16 vCPUs (AMD EPYC).", "r²SCAN+rVV10 single point of a slab in our DFT code (90 atoms): 434 s on 16 vCPUs (AMD EPYC).", "HSE06 band edges of Er₂O₂Se, at listed points and over the zone, in our DFT code (5 atoms): 11 s on 16 vCPUs (AMD EPYC).", "HSE06 band edges of Sr₃BiN, at listed points and over the zone, in our DFT code (5 atoms): 8 s on 16 vCPUs (AMD EPYC).", "HSE06 band edges of Sr₃BiN over the zone, without and with spin–orbit coupling, each started from r²SCAN, in our DFT code (5 atoms): 65 s on 16 vCPUs (Intel Xeon)."]}